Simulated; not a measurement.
{"formula": "Y2SeF4", "space_group": "R-3m", "property": "dielectric response", "method": {"name": "r²SCAN perturbation theory, at 0 K", "program": "dft", "known_error": "In our tests against measurements, in r²SCAN, electronic permittivities of main-group and closed-shell compounds were typically 4% too high (65 crystals), and static ones under 20 were 4% off (85, mostly measured at room temperature)."}, "notes": ["The indices and the reflectance, at normal incidence, hold well below the gap and above the vibrations, and the polarisability is by Clausius and Mossotti's relation. A single permittivity is a mean over directions, and the single index and the reflectance follow from the mean electronic permittivity. The principal indices are listed lowest first, and the birefringence is their spread.", "Tensors have x along a and y in the plane of a and b, and a Born tensor is that of the atom at its site's listed position, with a row for each direction of the field. An element's sites are numbered in the structure's order.", "The listed frequencies are harmonic, at Γ and transverse, with each degenerate set given once. Stability away from Γ wasn't calculated.", "The remaining notes are on the crystal's structure and ground state.", "The gap of a halide in r²SCAN is typically 25 to 35% too narrow, by our tests."], "caution": "Some of these results are doubtful; see the notes after them.", "structure": {"cell": {"a": 3.949, "c": 22.262}, "sites": [["Y", "6c", 0, 0, 0.2418], ["Se", "3a", 0, 0, 0], ["F", "6c", 0, 0, 0.1401], ["F", "6c", 0, 0, 0.4315]], "relaxed_in": "r²SCAN", "starting_structure": "a guess, made by putting other elements into another crystal's structure, and relaxing or resizing it with learned potentials"}, "values": {"static_permittivity": 16.2, "electronic_permittivity": 4.1, "ionic_permittivity": 12.1, "refractive_index": 2.02, "principal_refractive_indices": [1.959, 2.056, 2.056], "birefringence": 0.097, "reflectance_below_the_gap": 0.115, "electronic_polarisability_Å3_per_formula_unit": 12.2, "static_permittivity_tensor": [[16.5, 0, 0], [0, 16.5, 0], [0, 0, 15.6]], "electronic_permittivity_tensor": [[4.23, 0, 0], [0, 4.23, 0], [0, 0, 3.84]], "born_charges_e": [{"site": "Y", "mean": 4.01, "tensor": [[3.99, 0, 0], [0, 3.99, 0], [0, 0, 4.07]]}, {"site": "Se", "mean": -2.03, "tensor": [[-2.18, 0, 0], [0, -2.18, 0], [0, 0, -1.73]]}, {"site": "F1", "mean": -1.48, "tensor": [[-1.1, 0, 0], [0, -1.1, 0], [0, 0, -2.23]]}, {"site": "F2", "mean": -1.52, "tensor": [[-1.79, 0, 0], [0, -1.79, 0], [0, 0, -0.98]]}], "infrared_active_frequencies_cm-1": [113, 160, 189, 234, 345, 403], "permittivity_that_each_adds": [2.27, 3.1, 5.49, 0.11, 0.7, 0.4], "other_optical_frequencies_cm-1": [99, 192, 281, 306, 352, 417], "highest_polar_longitudinal_frequency_cm-1": 469}, "ground_state": {"method": "r²SCAN", "program": "dft", "energy_above_hull_meV_per_atom": 22, "magnetic_order": "none"}, "notes_on_the_results": {"notes": ["The k-mesh may be coarse for the vibrations. It wasn't refined further, since a small error in their forces would change the static permittivity by under 4%.", "Of the 12.1 that the ions add to the mean permittivity, 5.49 comes from the vibration at 189 cm⁻¹ (kinetic energy 73% F and 27% Y), 3.10 from that at 160 cm⁻¹ (45% Se, 42% Y and 13% F) and 2.27 from that at 113 cm⁻¹ (76% Se and 17% Y). The polar vibrations' mean frequency, weighted by what each adds and taken over inverse squares, is 161 cm⁻¹.", "The lowest optical vibration's kinetic energy is 93% Y, and the highest one's 98% F.", "The structure's symmetry forbids piezoelectricity."]}, "run_times": {"this_property": ["r²SCAN DFPT Γ-point phonons, permittivity and Born charges with their ground state (7 atoms, 100 k-points, further k-points of its own for the field's response): 57 s on 4 vCPUs (Intel Xeon)."]}}